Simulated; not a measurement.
{"series": "Core-level shifts of Ga in bixbyite In₂O₃", "what_changes": "its site, its partner and the charge", "about": "These values are gathered from the members' own records, and the series may have further members that aren't given here. A pair of members is compared in the methods that have both. The methods disagree on it if two put it in opposite orders, each by more than any stated margin, and it's otherwise too close to tell if one is within that margin. Signs are counted likewise. A percentage is null where the mean size is within the margin. Agreement between methods doesn't show that they're right.", "quantities": [{"quantity": "its Ga 2p shift, against the line of Ga_In(0) in the same crystal, in eV", "methods_and_checks": ["Each is a ΔSCF shift in VASP, with a whole core hole, on r²SCAN's structure in a cell of 160 sites, and is positive for a higher binding energy. A small v is a vacancy. This method missed its lab check: r²SCAN's shifts of hosts' atoms were a mean 56% off those measured for the same bonds at surfaces, at interfaces and in films, mostly too large at charged defects and too small at neutral ones, and its shifts of guests were 89% off. That of Si–H in silicon had the wrong sign, and no metal's line was checked."], "members": [{"member": "C_O–Ga_In(+2)", "note": "The Ga has 3 O at 1.87 to 1.89 Å and 1 C at 1.90 Å. The site of In that holds Ga is of kind 2 of 2, which has 6 O at 2.13 to 2.23 Å in the perfect crystal. With the hole the far atoms feel only part of the charge that they do of a hole in the perfect crystal (63% in r²SCAN, 68% in HSE06 and 60% in PBEsol). So some charge may have fallen towards that hole, or another final state may lie close by, and this shift is less sure.", "r²SCAN": 0.65, "HSE06": 0.6, "PBEsol": 0.81}, {"member": "F_O–Ga_In(+1)", "note": "The Ga has 5 O at 1.90 to 2.09 Å. The site of In that holds Ga is of kind 2 of 2, which has 6 O at 2.13 to 2.23 Å in the perfect crystal.", "r²SCAN": 0.56, "HSE06": 0.58, "PBEsol": 0.55}, {"member": "Ga_In–F_i(-1)", "note": "The Ga has 6 O at 1.92 to 2.08 Å. The site of In that holds Ga is of kind 1 of 2, which has 6 O at 2.18 Å in the perfect crystal.", "r²SCAN": -0.45, "HSE06": -0.46, "PBEsol": -0.43}, {"member": "Ga_In–H_i(+1)", "note": "The Ga has 5 O at 1.89 to 2.09 Å. The site of In that holds Ga is of kind 2 of 2, which has 6 O at 2.13 to 2.23 Å in the perfect crystal.", "r²SCAN": 0.55, "HSE06": 0.56, "PBEsol": 0.54}, {"member": "Ga_In–Hf_In(+1)", "note": "The Ga has 6 O at 2.03 to 2.13 Å. The site of In that holds Ga is of kind 1 of 2, which has 6 O at 2.18 Å in the perfect crystal. The site of In that holds Hf is of kind 2 of 2, which has 6 O at 2.13 to 2.23 Å in the perfect crystal.", "r²SCAN": 0.34, "HSE06": 0.35, "PBEsol": 0.33}, {"member": "Ga_In–Mo_In(+3)", "note": "The Ga has 5 O at 1.94 to 2.06 Å. The site of In that holds Ga is of kind 2 of 2, which has 6 O at 2.13 to 2.23 Å in the perfect crystal. The site of In that holds Mo is of kind 2 of 2, which has 6 O at 2.13 to 2.23 Å in the perfect crystal.", "r²SCAN": 1.09, "HSE06": 1.11, "PBEsol": 1.07}, {"member": "Ga_In–N_O(+1)", "note": "The Ga has 1 N at 1.92 Å and 5 O at 1.96 to 2.36 Å. The site of In that holds Ga is of kind 2 of 2, which has 6 O at 2.13 to 2.23 Å in the perfect crystal.", "r²SCAN": 0.31, "HSE06": 0.3, "PBEsol": 0.31}, {"member": "Ga_In–N_O(-1)", "note": "The Ga has 1 N at 1.98 Å and 5 O at 2.09 to 2.11 Å. The site of In that holds Ga is of kind 1 of 2, which has 6 O at 2.18 Å in the perfect crystal.", "r²SCAN": -0.68, "HSE06": -0.71, "PBEsol": -0.63}, {"member": "Ga_In–O_i(+2)", "note": "The Ga has 5 O at 1.89 to 2.01 Å. The site of In that holds Ga is of kind 2 of 2, which has 6 O at 2.13 to 2.23 Å in the perfect crystal.", "r²SCAN": 1.31, "HSE06": 1.33, "PBEsol": 1.24}, {"member": "Ga_In–O_i(0)", "note": "The Ga has 6 O at 1.91 to 2.24 Å. The site of In that holds Ga is of kind 2 of 2, which has 6 O at 2.13 to 2.23 Å in the perfect crystal.", "r²SCAN": -0.09, "HSE06": -0.08, "PBEsol": -0.09}, {"member": "Ga_In–Si_In(+1)", "note": "The Ga has 5 O at 1.91 to 2.18 Å. The site of In that holds Si is of kind 2 of 2, which has 6 O at 2.13 to 2.23 Å in the perfect crystal. The site of In that holds Ga is of kind 2 of 2, which has 6 O at 2.13 to 2.23 Å in the perfect crystal.", "r²SCAN": 0.27, "HSE06": 0.26, "PBEsol": 0.27}, {"member": "Ga_In–Ti_In(+1)", "note": "The Ga has 5 O at 1.97 to 2.06 Å. The site of In that holds Ga is of kind 2 of 2, which has 6 O at 2.13 to 2.23 Å in the perfect crystal. The site of In that holds Ti is of kind 2 of 2, which has 6 O at 2.13 to 2.23 Å in the perfect crystal.", "r²SCAN": 0.53, "HSE06": 0.55, "PBEsol": 0.51}, {"member": "Ga_In–W_In(+3)", "note": "The Ga has 5 O at 1.89 to 2.07 Å. The site of In that holds Ga is of kind 2 of 2, which has 6 O at 2.13 to 2.23 Å in the perfect crystal. The site of In that holds W is of kind 2 of 2, which has 6 O at 2.13 to 2.23 Å in the perfect crystal.", "r²SCAN": 1.13, "HSE06": 1.15, "PBEsol": 1.09}, {"member": "Ga_In–Zn_In(-1)", "note": "The Ga has 6 O at 1.99 to 2.10 Å. The site of In that holds Ga is of kind 1 of 2, which has 6 O at 2.18 Å in the perfect crystal. The site of In that holds Zn is of kind 2 of 2, which has 6 O at 2.13 to 2.23 Å in the perfect crystal.", "r²SCAN": -0.49, "HSE06": -0.5, "PBEsol": -0.46}, {"member": "Ga_In–Zr_In(+1)", "note": "The Ga has 6 O at 2.02 to 2.11 Å. The site of In that holds Ga is of kind 1 of 2, which has 6 O at 2.18 Å in the perfect crystal. The site of In that holds Zr is of kind 2 of 2, which has 6 O at 2.13 to 2.23 Å in the perfect crystal.", "r²SCAN": 0.33, "HSE06": 0.33, "PBEsol": 0.32}, {"member": "Ga_In–v_In(-1)", "note": "The Ga has 5 O at 1.88 to 2.12 Å. The empty site of In is of kind 2 of 2, which has 6 O at 2.13 to 2.23 Å in the perfect crystal. The site of In that holds Ga is of kind 2 of 2, which has 6 O at 2.13 to 2.23 Å in the perfect crystal.", "r²SCAN": -0.37, "HSE06": -0.37, "PBEsol": -0.34}, {"member": "Ga_In–v_In(-3)", "note": "The Ga has 6 O at 1.87 to 2.21 Å. The empty site of In is of kind 1 of 2, which has 6 O at 2.18 Å in the perfect crystal. The site of In that holds Ga is of kind 2 of 2, which has 6 O at 2.13 to 2.23 Å in the perfect crystal.", "r²SCAN": -0.92, "HSE06": -0.92, "PBEsol": -0.9}, {"member": "Ga_In–v_O(+2)", "note": "The Ga has 5 O at 1.88 to 2.09 Å. The site of In that holds Ga is of kind 2 of 2, which has 6 O at 2.13 to 2.23 Å in the perfect crystal.", "r²SCAN": 0.79, "HSE06": 0.81, "PBEsol": 0.78}], "agreement": {"margin": 0.1, "all methods": {"on_each_member's_sign": {"agree": 17, "disagree": 0, "too_close_to_tell": 1}, "on_each_pair's_order": {"agree": 137, "disagree": 0, "too_close_to_tell": 16}}, "HSE06 against r²SCAN": {"on_each_member's_sign": {"agree": 17, "disagree": 0, "too_close_to_tell": 1}, "on_each_pair's_order": {"agree": 138, "disagree": 0, "too_close_to_tell": 15}, "mean_difference": 0.00167, "mean_absolute_difference_as_percent_of_the_mean_size": 2.5, "mean_absolute_difference_in_changes_between_members_as_percent_of_their_mean_size": 2.8}, "PBEsol against r²SCAN": {"on_each_member's_sign": {"agree": 17, "disagree": 0, "too_close_to_tell": 1}, "on_each_pair's_order": {"agree": 138, "disagree": 0, "too_close_to_tell": 15}, "mean_difference": 0.00611, "mean_absolute_difference_as_percent_of_the_mean_size": 4.7, "mean_absolute_difference_in_changes_between_members_as_percent_of_their_mean_size": 6.1}}}]}